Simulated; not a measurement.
{"formula": "Ba7Sc7F34", "space_group": "C2/m", "property": "effective masses", "method": {"name": "r²SCAN without spin–orbit coupling or phonons, as the bare bands' conductivity masses, averaged over each edge's carriers at 300 K", "program": "The DFT code and BoltzTraP2 26.3.1"}, "notes": ["A carrier's mass is the harmonic mean over directions.", "The distance to the next band is the least at one k-point, among the states within 0.1 eV of the edge.", "A density-of-states mass is that of one band with both spins which would hold as many carriers.", "The moments are held in their order, which a real crystal may have lost at 300 K. Another order, even of nearly the same energy, can halve or double a heavy mass.", "Values are capped at 50 mₑ. A heavier mass is only rough, and the interpolation's noise can make it far too light.", "Coordinates of k are in the reciprocal axes of the conventional cell.", "The remaining notes are on the crystal's structure and ground state.", "r²SCAN can choose the wrong magnetic order, or give one to a crystal that really has none."], "caution": "Some of these results are doubtful; see the notes after them.", "values": {"electron_mass_mₑ": 47, "electron_masses_by_direction_mₑ": {"along b": 24, "at 6° from the normal to the bc plane": "over 50", "at 6° from c": "over 50"}, "electron_density_of_states_mass_mₑ": 11, "effective_density_of_conduction_states_at_300_K_per_cm3": 8.6e+20, "conduction_bottom_at": "zone-boundary point k = (1, 0, −0.5)", "distance_to_the_next_conduction_band_of_its_spin_eV": 0.01, "distance_to_the_conduction_bottom_of_the_other_spin_eV": 0.1, "hole_mass_mₑ": 45, "hole_masses_by_direction_mₑ": {"along b": 15, "at 4° from c": "over 50", "at 4° from the normal to the bc plane": "over 50"}, "hole_density_of_states_mass_mₑ": 9.7, "effective_density_of_valence_states_at_300_K_per_cm3": 7.5e+20, "valence_top_at": "zone-boundary point k = (0.5, 0.5, −0.5)", "distance_to_the_next_valence_band_of_its_spin_eV": "over 3", "distance_to_the_valence_top_of_the_other_spin_eV": "over 3"}, "structure": {"cell": {"a": 17.226, "b": 11.656, "c": 7.916, "beta": 102.68}, "sites": [["Ba", "2a", 0, 0, 0], ["Ba", "4i", 0.2612, 0, 0.1241], ["Ba", "8j", 0.145, 0.302, 0.2896], ["Sc", "2d", 0, 0.5, 0.5], ["Sc", "4i", 0.1728, 0, 0.5332], ["Sc", "8j", 0.1073, 0.2429, 0.7961], ["F", "4i", 0.1158, 0, 0.2866], ["F", "4i", 0.2539, 0, 0.7625], ["F", "4i", 0.431, 0, 0.6818], ["F", "8j", 0.0059, 0.2053, 0.1993], ["F", "8j", 0.0806, 0.3646, 0.6061], ["F", "8j", 0.1051, 0.1255, 0.6012], ["F", "8j", 0.1225, 0.371, 0.968], ["F", "8j", 0.1333, 0.1268, 0.9914], ["F", "8j", 0.2235, 0.2628, 0.8048], ["F", "8j", 0.2406, 0.1211, 0.455]], "relaxed_in": "r²SCAN", "starting_structure": "a guess, made by putting other elements into another crystal's structure, and relaxing or resizing it with learned potentials"}, "ground_state": {"method": "r²SCAN", "program": "dft", "energy_above_hull_meV_per_atom": 40, "magnetic_order": "ferromagnetic", "kind_of_order_is_decided_in_this_method": false}, "notes_on_the_results": {"notes": ["Electrons, whose edge lies at the zone-boundary point k = (1, 0, −0.5): 24.1 mₑ along b, 53 at 6° from the normal to the bc plane and 270 at 6° from c, with a harmonic mean of 46.9. Their density-of-states mass, that of one band with both spins which would hold as many carriers as all their valleys do, is 10.6 mₑ. At the edge's own wavevector, the next band of its spin lies 0.11 eV higher. Among the states within 0.1 eV of the edge, that vertical distance falls to about 0.01 eV. The other spin's edge lies about 0.10 eV higher.", "Holes, whose edge lies at the zone-boundary point k = (0.5, 0.5, −0.5): 15.1 mₑ along b, 2900 at 4° from c and 8100 at 4° from the normal to the bc plane, with a harmonic mean of 44.9. Their density-of-states mass, that of one band with both spins which would hold as many carriers as all their valleys do, is 9.67 mₑ. At the edge's own wavevector, the next band of its spin lies 7.33 eV lower. Among the states within 0.1 eV of the edge, that vertical distance falls to about 7.25 eV. The other spin's edge lies about 7.28 eV lower.", "The gap of these bands, 0.14 eV, is well under HSE06's, 0.65, so their edges may be other states than the real ones, or have other shapes.", "The remaining notes are on the crystal's structure and ground state.", "The magnetic order is undecided, since the lowest states are too close to rank with confidence. The spins lie 7.9 Å or more apart and hardly couple, so they would be paramagnetic at all but the lowest temperatures.", "Without a U, the gap in r²SCAN of a compound with moments on an open d shell can be several times too narrow."], "on_the_method": {"known_error": "We have no test on magnets or on bands as narrow as its electrons' and holes', whose masses depend strongly on the functional, and whose real carriers often hop as small polarons."}}, "run_times": {"this_property": ["r²SCAN single point with band energies, 5 runs (48 atoms, 64 k-points, spin-polarised): from 55 s (bands at 2 k-points) to 5.1 min (bands at 320 k-points) on 16 vCPUs (AMD EPYC), summing to 16 min.", "BoltzTraP2, band interpolation and Boltzmann transport (48 atoms, 30 bands, 136 irreducible k-points): 4 s on 4 vCPUs (AMD EPYC).", "Together these used 4.1 vCPU-hours."]}}